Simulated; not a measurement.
{"material": "Ia-3 In₂O₃(110) on P4₂/nmc ZrO₂(100)", "family": "junctions of semiconductors and insulators", "design": {"substrate": "ZrO2 P4_2/nmc", "film": "In2O3", "fit": 1}, "method": "One abrupt interface between two stoichiometric slabs in vacuum, at 0 K, with the film strained to the substrate. Indices are on the axes of each space group's standard setting. Each crystal was relaxed beforehand in r²SCAN+rVV10 in VASP. The learned potential PET-MAD ranked its faces and endings, and with D3 chose the arrangement, and but for magnetic metals and some other magnets set the film's thinning and inner displacements and each slab's far face, which DFT holds as they are. r²SCAN+rVV10 in our DFT code (PAW, 480 eV, dipole correction) relaxed up to 6 Å on each side of the interface, and the same atoms of each slab alone, for up to three pairs of endings. The values are those of the pair with the highest work of separation less the cost of its two cuts, which is the potential's less what the bare slabs gain in DFT. Band edges are those of the unstrained bulk crystals in HSE06, plus any spin–orbit shift from r²SCAN in VASP, lined up by the atoms' potentials in each slab's middle, and followed to the interface along any field there.", "check_against_measurements": {"summary": "The valence offsets were compared with published measurements on 103 pairs, whatever face was measured, and the conduction offsets on 40, many of them derived from measured gaps. They were 0.91 and 0.93 eV off (root mean square). Half of the valence offsets were within 0.38 eV, but 19 missed by over 1 eV, and the worst by 3.9 eV. Sorted afterwards, those with a face that is said to be made neutral by a partly filled plane, or with a warning of a field, did no better than predicting no change, and those with a gap of over 6 eV were about 1.2 eV off. The work and the dipole are unchecked. About a fifth of the library was added after this comparison: most of its magnets, ordered alloys and semimetals, every crystal of over 24 atoms, and those with Pr, Nd or a noble gas.", "properties": {"valence offset": {"bar": "missed, with a mean error in a change of 0.92 eV, against a bar of 0.35 and 1.76 for predicting no change", "least_change_taken_as_resolved": "0.95 eV"}, "conduction offset": {"bar": "missed, with a mean error in a change of 0.70 eV, against a bar of 0.35 and 1.42 for predicting no change", "least_change_taken_as_resolved": "0.95 eV"}}}, "warnings": ["Only those faces of In₂O₃ that have small cells were tried, so it may have one of lower energy.", "Nothing tests how far the two crystals would react in time, or whether this interface could be grown. Other faces, endings or oxygen contents can give very different values."], "substrate": {"formula": "ZrO2", "space_group": "P4_2/nmc", "lattice_lengths_A": [3.596, 3.596, 5.201], "face": "(100)", "cells_in_the_ending": 1, "outer_planes_before_relaxing": "ZrO₂, ZrO₂ at 1.8 Å", "on_the_relaxed_bare_face": "each element's outermost atom lies at a depth of 0.0 Å for O and 0.3 Å for Zr", "hse06_gap_eV": 5.69, "r2scan_rvv10_gap_without_spin_orbit_coupling_eV": 4.58, "spin_orbit_coupling_included": true, "bare_ionisation_energy_eV": 7.11, "bare_electron_affinity_eV": 1.42}, "film": {"formula": "In2O3", "space_group": "Ia-3", "lattice_lengths_A": [10.15, 10.15, 10.15], "face": "(110)", "cells_in_the_ending": 1, "outer_planes_before_relaxing": "InO₃, In₃O₂ at 0.4 Å, O at 0.6 Å, In₃O₃ at 2.0 Å", "on_the_relaxed_bare_face": "each element's outermost atom lies at a depth of 0.0 Å for O and 0.3 Å for In", "note": "The lattice lengths are the unstrained crystal's, and the bare levels the strained film's.", "hse06_gap_eV": 2.6, "r2scan_rvv10_gap_without_spin_orbit_coupling_eV": 1.61, "spin_orbit_coupling_included": true, "bare_ionisation_energy_eV": 7.2, "bare_electron_affinity_eV": 4.6}, "fit": "1 cell of In₂O₃(110) on 4 of ZrO₂(100), with [1-11] along [021], in 74.8 Å² and 252 atoms; the film is strained by +2.5% and +0.2% in the plane and −1.1% along its normal", "values": {"valence_offset_eV": -0.08, "conduction_offset_eV": -3.17, "work_of_separation_J_per_m2": 2.77, "shortest_distance_across_A": 2.09, "interface_dipole_eV": 0.01, "alignment": "between types I and II, as the two valence edges are nearly level"}, "standard_errors": {"work_of_separation_J_per_m2": 0.01, "valence_offset_eV": 0.13, "conduction_offset_eV": 0.13, "interface_dipole_eV": 0.11, "shortest_distance_across_A": 0.01}, "definitions": {"valence_offset_eV": "The film's valence edge less the substrate's.", "conduction_offset_eV": "The film's conduction edge less the substrate's.", "work_of_separation_J_per_m2": "The energy to part the interface into two relaxed slabs, with the film still strained.", "shortest_distance_across_A": "The shortest distance between an atom of the substrate and one of the film.", "interface_dipole_eV": "How far joining raises the film's levels against the substrate's, from where a common vacuum level puts them.", "standard_errors": "Rough allowances for tied endings, a field in a slab, charge in r²SCAN's bands or a semimetal's gap on the k-mesh. They aren't statistical, and leave out the method's own error."}, "search": ["the learned potential PET-MAD, with D3's dispersion, relaxed 32 placings of 2 pairs of endings, and has a work of separation of 2.77 J/m² for this one", "ZrO₂ ends, before relaxing and in one cell of its face, in ZrO₂, ZrO₂ at 1.8 Å", "In₂O₃ ends, before relaxing and in one cell of its face, in InO₃, In₃O₂ at 0.4 Å, O at 0.6 Å, In₃O₃ at 2.0 Å"], "other_endings": ["in the same DFT with In₂O₃ ending in In₃O₃, InO₃ at 0.4 Å, InO₃ at 1.8 Å, In₃O₂ at 2.1 Å, which ranks 0.02 J/m² behind: valence offset +0.19 eV, conduction offset −2.90 eV, dipole +0.24 eV and work of separation 2.75 J/m², with a bare ionisation energy of 7.16 eV for In₂O₃ and In–O nearest across (its joined cell's furthest atom, of O, moved 0.37 Å)", "another pair of endings ties with the first, in this ranking or in the potential's alone, so its values could have come first"], "bonding": "shortest distance across 2.09 Å (In–O, the film's atom first); contacts within 1.17 times their covalent radii and 0.7 Å of both atoms' shortest: In–O 8.0 per nm² at 2.09–2.22 Å, O–Zr 8.0 per nm² at 2.13–2.42 Å", "structure": {"cell_A": [[7.192, 5.201, 0.0], [-7.192, 5.201, 0.0], [0.0, 0.0, 53.76]], "symbols": "Zr O O Zr O O Zr O O Zr O O Zr O O Zr O O Zr O O Zr O O Zr O O Zr O O Zr O O Zr O O Zr O O Zr O O Zr O O Zr O O Zr O O Zr O O Zr O O Zr O O Zr O O Zr O O Zr O O Zr O O Zr O O Zr O O Zr O O Zr O O Zr O O Zr O O Zr O O Zr O O Zr O O Zr O O Zr O O Zr O O Zr O O Zr O O Zr O O Zr O O Zr O O Zr O O Zr O O Zr O O In O O O In In O O O In O O In O In In O In O O In O O O In In O O O In O O In O In In O In O O In O O O In In O O O In O O In O In In O In O O In O O O In In O O O In O O In O In In O In O O In O O O In In O O O In O O In O In In O In O O In O O O In In O O O In O O In O In In O In O O", "substrate_atoms": 132, "positions_from_the_learned_potential_A": [[-3.6, 7.31, 7.44], [-1.8, 6.18, 7.1], [-1.8, 8.63, 7.16], [-1.8, 4.76, 8.71], [-3.59, 5.95, 8.96], [3.59, 3.39, 9.0], [-3.59, 7.75, 10.93], [-1.8, 6.8, 10.93], [5.39, 4.19, 10.77], [-1.8, 5.2, 12.61], [-3.6, 6.24, 12.61], [3.6, 3.64, 12.61], [3.6, 2.6, 14.41], [-1.8, 6.76, 14.41], [5.39, 4.16, 14.41], [-1.8, 5.2, 16.21], [-3.6, 6.24, 16.21], [3.6, 3.64, 16.21], [3.6, 2.6, 18.01], [-1.8, 6.76, 18.01], [5.39, 4.16, 18.01], [-1.8, 5.2, 19.81], [-3.6, 6.24, 19.81], [3.6, 3.64, 19.81], [-3.6, 7.76, 21.64], [-1.74, 6.79, 21.59], [5.37, 4.18, 21.61], [-1.79, 5.23, 23.41], [-3.63, 6.16, 23.14], [3.64, 3.67, 23.45], [3.58, 2.67, 25.28], [-1.87, 6.87, 24.76], [-1.54, 9.26, 25.3], [-0.0, 2.11, 7.44], [-5.39, 6.18, 7.1], [1.8, 3.43, 7.16], [-5.39, 4.76, 8.71], [0.0, 0.75, 8.96], [-0.0, 3.39, 9.0], [0.0, 2.55, 10.93], [1.8, 1.6, 10.93], [1.8, 4.19, 10.77], [-5.39, 5.2, 12.61], [-0.0, 1.04, 12.61], [-0.0, 3.64, 12.61], [-0.0, 2.6, 14.41], [1.8, 1.56, 14.41], [1.8, 4.16, 14.41], [-5.39, 5.2, 16.21], [-0.0, 1.04, 16.21], [-0.0, 3.64, 16.21], [-0.0, 2.6, 18.01], [1.8, 1.56, 18.01], [1.8, 4.16, 18.01], [-5.39, 5.2, 19.81], [-0.0, 1.04, 19.81], [-0.0, 3.64, 19.81], [-0.04, 2.61, 21.6], [1.72, 1.59, 21.6], [1.83, 4.17, 21.61], [-5.43, 5.22, 23.48], [-0.1, 1.05, 23.55], [-0.1, 3.62, 23.36], [-0.01, 2.57, 25.21], [1.86, 1.61, 24.98], [1.64, 4.07, 25.12], [-0.0, 7.31, 7.44], [1.8, 6.18, 7.1], [1.8, 8.63, 7.16], [1.8, 4.76, 8.71], [0.0, 5.95, 8.96], [-0.0, 8.59, 9.0], [0.0, 7.75, 10.93], [1.8, 6.8, 10.93], [-5.4, 4.19, 10.77], [1.8, 5.2, 12.61], [-0.0, 6.24, 12.61], [-0.0, 8.84, 12.61], [-0.0, 7.8, 14.41], [1.8, 6.76, 14.41], [-5.39, 4.16, 14.41], [1.8, 5.2, 16.21], [-0.0, 6.24, 16.21], [-0.0, 8.84, 16.21], [-0.0, 7.8, 18.01], [1.8, 6.76, 18.01], [-5.39, 4.16, 18.01], [1.8, 5.2, 19.81], [-0.0, 6.24, 19.81], [-0.0, 8.84, 19.81], [0.04, 7.82, 21.56], [1.81, 6.77, 21.57], [-5.36, 4.19, 21.59], [1.89, 5.17, 23.4], [0.13, 6.26, 23.47], [0.05, 8.89, 23.31], [0.02, 7.7, 25.03], [2.0, 6.69, 25.37], [-5.53, 4.09, 25.32], [3.6, 7.31, 7.44], [5.39, 6.18, 7.1], [-1.8, 3.43, 7.16], [5.39, 4.76, 8.71], [3.6, 5.95, 8.96], [-3.6, 3.39, 9.0], [3.6, 7.75, 10.93], [-1.8, 1.6, 10.93], [-1.8, 4.19, 10.77], [5.39, 5.2, 12.61], [3.6, 6.24, 12.61], [-3.6, 3.64, 12.61], [3.6, 7.8, 14.41], [-1.8, 1.56, 14.41], [-1.8, 4.16, 14.41], [5.39, 5.2, 16.21], [3.6, 6.24, 16.21], [-3.6, 3.64, 16.21], [3.6, 7.8, 18.01], [-1.8, 1.56, 18.01], [-1.8, 4.16, 18.01], [5.39, 5.2, 19.81], [3.6, 6.24, 19.81], [-3.6, 3.64, 19.81], [-3.59, 2.63, 21.61], [-1.79, 1.57, 21.57], [-1.86, 4.18, 21.58], [5.39, 5.14, 23.45], [3.64, 6.26, 23.36], [-3.65, 3.67, 23.45], [-3.58, 2.75, 25.23], [-1.96, 1.54, 25.44], [-1.75, 4.16, 25.19], [-0.34, 7.95, 46.41], [-1.59, 3.43, 46.66], [1.83, 4.14, 46.65], [-2.02, 6.65, 46.52], [3.57, 2.89, 46.32], [-3.58, 2.97, 46.37], [-5.13, 6.62, 46.35], [5.36, 4.18, 46.38], [1.59, 8.77, 46.46], [0.33, 2.64, 46.21], [3.5, 6.53, 45.11], [0.22, 6.58, 44.94], [-1.55, 5.16, 45.06], [-0.17, 0.95, 44.81], [1.81, 5.16, 44.76], [-5.41, 5.18, 44.83], [-3.44, 4.22, 44.65], [5.15, 5.19, 44.51], [3.43, 3.78, 44.35], [0.07, 3.83, 44.4], [3.34, 7.76, 43.18], [-5.13, 6.6, 43.14], [-1.85, 6.17, 43.15], [1.48, 8.98, 43.12], [0.01, 7.41, 42.93], [0.01, 2.2, 42.97], [-1.44, 8.98, 42.87], [1.89, 6.18, 42.79], [5.12, 6.61, 42.81], [-3.33, 7.73, 42.71], [-0.1, 3.77, 41.53], [-3.42, 3.71, 41.47], [-5.14, 5.16, 41.44], [3.44, 4.14, 41.27], [5.4, 5.15, 41.2], [-1.79, 5.15, 41.2], [0.17, 0.96, 41.14], [1.55, 5.14, 40.97], [-0.17, 6.58, 40.94], [-3.49, 6.52, 40.88], [-0.24, 2.55, 39.66], [-1.52, 8.9, 39.6], [-5.45, 4.13, 39.6], [5.08, 6.52, 39.52], [-3.59, 2.88, 39.43], [3.6, 2.9, 39.43], [2.12, 6.53, 39.33], [-1.73, 4.13, 39.26], [1.53, 3.7, 39.26], [0.25, 7.75, 39.2], [-3.69, 6.52, 37.98], [0.18, 1.38, 37.92], [5.65, 5.14, 37.89], [-0.16, 6.16, 37.72], [-5.39, 5.15, 37.66], [1.8, 5.15, 37.65], [3.77, 4.14, 37.59], [-2.04, 5.16, 37.42], [-3.77, 3.71, 37.39], [0.11, 8.98, 37.33], [3.36, 2.55, 36.12], [2.07, 6.6, 36.05], [5.34, 6.16, 36.05], [1.48, 3.77, 35.97], [0.01, 2.21, 35.88], [0.01, 7.4, 35.88], [-1.47, 3.77, 35.79], [-5.33, 6.17, 35.71], [-2.06, 6.6, 35.71], [-3.34, 2.54, 35.65], [-0.1, 8.98, 34.43], [3.78, 3.71, 34.37], [2.05, 5.16, 34.34], [-3.75, 4.14, 34.17], [-1.79, 5.15, 34.11], [5.4, 5.15, 34.11], [0.17, 6.16, 34.04], [-5.64, 5.14, 33.87], [-0.17, 1.38, 33.84], [3.71, 6.52, 33.78], [-0.24, 7.75, 32.57], [-1.52, 3.7, 32.51], [1.74, 4.13, 32.5], [-2.11, 6.52, 32.43], [3.6, 2.88, 32.33], [-3.59, 2.9, 32.33], [-5.07, 6.53, 32.24], [5.46, 4.13, 32.16], [1.53, 8.9, 32.16], [0.25, 2.55, 32.1], [3.5, 6.53, 30.89], [0.2, 6.58, 30.85], [-1.54, 5.12, 30.83], [-0.16, 0.97, 30.61], [1.81, 5.15, 30.6], [-5.39, 5.16, 30.56], [-3.42, 4.14, 30.48], [5.15, 5.18, 30.34], [3.42, 3.72, 30.3], [0.11, 3.78, 30.21], [3.35, 7.77, 29.03], [-5.12, 6.6, 28.97], [-1.83, 6.14, 29.0], [1.48, 8.99, 28.86], [0.01, 7.44, 28.87], [0.02, 2.2, 28.77], [-1.48, 8.99, 28.71], [1.9, 6.16, 28.67], [5.11, 6.62, 28.62], [-3.33, 7.71, 28.63], [-0.04, 3.71, 27.21], [-3.48, 3.64, 27.18], [-5.18, 5.17, 27.19], [3.48, 4.0, 27.01], [5.42, 5.2, 27.04], [-1.77, 5.12, 27.08], [0.15, 0.96, 26.97], [1.58, 5.17, 26.89], [-0.18, 6.65, 26.87], [-3.45, 6.43, 26.83]], "relaxed_positions_A": [[-3.6, 7.31, 7.44], [-1.8, 6.18, 7.1], [-1.8, 8.63, 7.16], [-1.8, 4.76, 8.71], [-3.59, 5.95, 8.96], [3.59, 3.39, 9.0], [-3.59, 7.75, 10.93], [-1.8, 6.8, 10.93], [5.39, 4.19, 10.77], [-1.8, 5.2, 12.61], [-3.6, 6.24, 12.61], [3.6, 3.64, 12.61], [3.6, 2.6, 14.41], [-1.8, 6.76, 14.41], [5.39, 4.16, 14.41], [-1.8, 5.2, 16.21], [-3.6, 6.24, 16.21], [3.6, 3.64, 16.21], [3.6, 2.6, 18.01], [-1.8, 6.76, 18.01], [5.39, 4.16, 18.01], [-1.8, 5.2, 19.81], [-3.6, 6.24, 19.81], [3.6, 3.64, 19.81], [-3.6, 7.75, 21.62], [-1.74, 6.77, 21.61], [5.37, 4.16, 21.62], [-1.79, 5.23, 23.41], [-3.64, 6.16, 23.17], [3.64, 3.66, 23.45], [3.58, 2.66, 25.28], [-1.87, 6.86, 24.78], [-1.54, 9.26, 25.31], [-0.0, 2.11, 7.44], [-5.39, 6.18, 7.1], [1.8, 3.43, 7.16], [-5.39, 4.76, 8.71], [0.0, 0.75, 8.96], [-0.0, 3.39, 9.0], [0.0, 2.55, 10.93], [1.8, 1.6, 10.93], [1.8, 4.19, 10.77], [-5.39, 5.2, 12.61], [0.0, 1.04, 12.61], [0.0, 3.64, 12.61], [0.0, 2.6, 14.41], [1.8, 1.56, 14.41], [1.8, 4.16, 14.41], [-5.39, 5.2, 16.21], [0.0, 1.04, 16.21], [0.0, 3.64, 16.21], [0.0, 2.6, 18.01], [1.8, 1.56, 18.01], [1.8, 4.16, 18.01], [-5.39, 5.2, 19.81], [0.0, 1.04, 19.81], [0.0, 3.64, 19.81], [-0.04, 2.61, 21.59], [1.72, 1.57, 21.62], [1.83, 4.15, 21.62], [-5.43, 5.21, 23.47], [-0.1, 1.05, 23.57], [-0.09, 3.61, 23.37], [-0.01, 2.56, 25.19], [1.85, 1.59, 25.01], [1.64, 4.06, 25.14], [-0.0, 7.31, 7.44], [1.8, 6.18, 7.1], [1.8, 8.63, 7.16], [1.8, 4.76, 8.71], [0.0, 5.95, 8.96], [-0.0, 8.59, 9.0], [0.0, 7.75, 10.93], [1.8, 6.8, 10.93], [-5.4, 4.19, 10.77], [1.8, 5.2, 12.61], [0.0, 6.24, 12.61], [0.0, 8.84, 12.61], [0.0, 7.8, 14.41], [1.8, 6.76, 14.41], [-5.39, 4.16, 14.41], [1.8, 5.2, 16.21], [0.0, 6.24, 16.21], [0.0, 8.84, 16.21], [0.0, 7.8, 18.01], [1.8, 6.76, 18.01], [-5.39, 4.16, 18.01], [1.8, 5.2, 19.81], [0.0, 6.24, 19.81], [0.0, 8.84, 19.81], [0.04, 7.81, 21.55], [1.82, 6.75, 21.59], [-5.36, 4.17, 21.59], [1.9, 5.16, 23.39], [0.13, 6.25, 23.49], [0.05, 8.88, 23.32], [0.01, 7.7, 25.03], [1.99, 6.69, 25.38], [-5.52, 4.08, 25.33], [3.6, 7.31, 7.44], [5.39, 6.18, 7.1], [-1.8, 3.43, 7.16], [5.39, 4.76, 8.71], [3.6, 5.95, 8.96], [-3.6, 3.39, 9.0], [3.6, 7.75, 10.93], [-1.8, 1.6, 10.93], [-1.8, 4.19, 10.77], [5.39, 5.2, 12.61], [3.6, 6.24, 12.61], [-3.6, 3.64, 12.61], [3.6, 7.8, 14.41], [-1.8, 1.56, 14.41], [-1.8, 4.16, 14.41], [5.39, 5.2, 16.21], [3.6, 6.24, 16.21], [-3.6, 3.64, 16.21], [3.6, 7.8, 18.01], [-1.8, 1.56, 18.01], [-1.8, 4.16, 18.01], [5.39, 5.2, 19.81], [3.6, 6.24, 19.81], [-3.6, 3.64, 19.81], [-3.59, 2.62, 21.6], [-1.79, 1.54, 21.6], [-1.85, 4.16, 21.58], [5.39, 5.12, 23.44], [3.64, 6.26, 23.4], [-3.65, 3.67, 23.45], [-3.59, 2.74, 25.22], [-1.96, 1.55, 25.47], [-1.76, 4.17, 25.19], [-0.34, 7.96, 46.42], [-1.59, 3.43, 46.67], [1.83, 4.15, 46.66], [-2.02, 6.66, 46.54], [3.57, 2.89, 46.34], [-3.58, 2.98, 46.38], [-5.13, 6.62, 46.36], [5.36, 4.19, 46.39], [1.59, 8.77, 46.47], [0.33, 2.64, 46.22], [3.5, 6.54, 45.12], [0.22, 6.59, 44.95], [-1.55, 5.17, 45.07], [-0.17, 0.96, 44.82], [1.81, 5.16, 44.77], [-5.41, 5.19, 44.84], [-3.44, 4.23, 44.66], [5.15, 5.19, 44.52], [3.43, 3.79, 44.36], [0.07, 3.83, 44.41], [3.34, 7.77, 43.2], [-5.13, 6.61, 43.15], [-1.85, 6.17, 43.16], [1.48, 8.99, 43.13], [0.01, 7.42, 42.94], [0.01, 2.21, 42.98], [-1.44, 8.99, 42.88], [1.89, 6.19, 42.81], [5.12, 6.62, 42.82], [-3.33, 7.74, 42.72], [-0.1, 3.78, 41.54], [-3.42, 3.72, 41.48], [-5.14, 5.16, 41.45], [3.44, 4.15, 41.28], [5.4, 5.15, 41.21], [-1.79, 5.16, 41.21], [0.17, 0.96, 41.15], [1.55, 5.15, 40.98], [-0.17, 6.59, 40.95], [-3.49, 6.53, 40.89], [-0.24, 2.56, 39.67], [-1.52, 8.91, 39.61], [-5.45, 4.14, 39.61], [5.08, 6.53, 39.53], [-3.59, 2.89, 39.44], [3.6, 2.9, 39.44], [2.12, 6.53, 39.35], [-1.73, 4.14, 39.27], [1.53, 3.71, 39.27], [0.25, 7.76, 39.21], [-3.69, 6.53, 37.99], [0.18, 1.39, 37.93], [5.65, 5.14, 37.9], [-0.16, 6.16, 37.73], [-5.39, 5.16, 37.67], [1.8, 5.16, 37.67], [3.77, 4.15, 37.6], [-2.04, 5.17, 37.43], [-3.77, 3.72, 37.4], [0.11, 8.98, 37.34], [3.36, 2.55, 36.13], [2.07, 6.6, 36.06], [5.34, 6.17, 36.06], [1.48, 3.78, 35.99], [0.01, 2.22, 35.89], [0.01, 7.41, 35.89], [-1.47, 3.78, 35.8], [-5.33, 6.17, 35.72], [-2.06, 6.6, 35.72], [-3.34, 2.55, 35.66], [-0.1, 8.98, 34.44], [3.78, 3.72, 34.38], [2.05, 5.16, 34.36], [-3.76, 4.15, 34.18], [-1.79, 5.15, 34.12], [5.4, 5.16, 34.12], [0.17, 6.16, 34.05], [-5.64, 5.15, 33.88], [-0.17, 1.39, 33.85], [3.71, 6.53, 33.8], [-0.24, 7.76, 32.58], [-1.52, 3.7, 32.52], [1.74, 4.14, 32.51], [-2.11, 6.53, 32.44], [3.6, 2.89, 32.34], [-3.59, 2.9, 32.34], [-5.07, 6.53, 32.25], [5.46, 4.14, 32.17], [1.53, 8.91, 32.17], [0.25, 2.56, 32.11], [3.5, 6.54, 30.91], [0.2, 6.58, 30.87], [-1.54, 5.13, 30.84], [-0.17, 0.97, 30.64], [1.81, 5.15, 30.6], [-5.39, 5.16, 30.56], [-3.42, 4.15, 30.51], [5.15, 5.18, 30.34], [3.43, 3.73, 30.32], [0.12, 3.78, 30.23], [3.35, 7.78, 29.04], [-5.12, 6.61, 28.99], [-1.83, 6.15, 29.02], [1.48, 8.99, 28.89], [0.01, 7.44, 28.88], [0.02, 2.2, 28.77], [-1.48, 8.99, 28.73], [1.9, 6.16, 28.69], [5.1, 6.62, 28.64], [-3.33, 7.72, 28.63], [-0.04, 3.71, 27.23], [-3.48, 3.63, 27.2], [-5.19, 5.17, 27.18], [3.48, 4.0, 27.02], [5.42, 5.2, 27.05], [-1.77, 5.12, 27.08], [0.15, 0.95, 27.0], [1.58, 5.17, 26.9], [-0.19, 6.65, 26.88], [-3.45, 6.43, 26.85]], "largest_force_eV_per_A": 0.008}, "run_times": ["structure search with the learned potential PET-MAD and D3 (252 atoms): 867 s on 16 vCPUs (AMD EPYC).", "r²SCAN+rVV10 potentials and edges of a bulk crystal in our DFT code, 2 runs (6 to 40 atoms): 4 to 42 s each on 16 vCPUs (AMD EPYC, Intel Xeon).", "HSE06 band edges of a bulk crystal in our DFT code (6 atoms): 6 s on 16 vCPUs (AMD EPYC).", "HSE06 band edges of a bulk crystal in our DFT code (40 atoms): 15 s on 60 vCPUs (AMD EPYC).", "r²SCAN+rVV10 relaxation of a slab in our DFT code, 5 runs (120 to 252 atoms): 72 to 914 s each on 16 vCPUs (AMD EPYC, Intel Xeon).", "r²SCAN+rVV10 single point of a slab in our DFT code, 2 runs (252 atoms): 314 to 392 s each on 60 vCPUs (AMD EPYC, Intel Xeon).", "r²SCAN+rVV10 single point of a slab in our DFT code, 3 runs (120 to 132 atoms): 101 to 193 s each on 16 vCPUs (AMD EPYC, Intel Xeon)."]}